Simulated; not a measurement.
{"series": "Adsorption of fluorinating gases on TiN(111), with a full layer of NH in the places of the next N", "what_changes": "the gas", "about": "These values are gathered from the members' own records, and the series may have further members that aren't given here. A pair of members is compared in the methods that have both. The methods disagree on it if two put it in opposite orders, each by more than any stated margin, and it's otherwise too close to tell if one is within that margin. Signs are counted likewise. A percentage is null where the mean size is within the margin. Agreement between methods doesn't show that they're right.", "quantities": [{"quantity": "adsorption energy, in eV", "methods_and_checks": ["Plane-wave PAW DFT, with one adsorbate in a periodic slab's cell. A learned potential proposed the poses, r²SCAN+rVV10 relaxed the best, and the other functionals took its lowest structure, which they relaxed again on metals and left as it was elsewhere, so another form may be lower in them. Each value is for the lowest structure found in which the adsorbate stays whole, counted from the clean slab and the free adsorbate, and is negative for binding. A member that reacted in every start, or in effect in its lowest structure, is missing. Reactions weren't searched for and no barrier was calculated, so a member with no remark on a lower product may be only metastable too. Members can also differ in their cell, as each one's coverage shows, and unlike surfaces in their slab's thickness and in how fully they're ended."], "members": [{"member": "HF", "note": "1.1 per nm²; hydrogen-bonded; its class is unchecked against measurements", "r²SCAN+rVV10": -0.5, "rev-vdW-DF2": -0.42, "vdW-DF2": -0.33}, {"member": "NF3", "note": "1.1 per nm²; no bond to the surface; the search also met a lower product of a reaction, at -2.99 eV in r²SCAN+rVV10; its class is unchecked against measurements", "r²SCAN+rVV10": -0.2, "rev-vdW-DF2": -0.15}, {"member": "SF4", "note": "1.1 per nm²; hydrogen-bonded; its class is unchecked against measurements", "r²SCAN+rVV10": -0.41, "rev-vdW-DF2": -0.38, "vdW-DF2": -0.52}, {"member": "SF6", "note": "1.1 per nm²; no bond to the surface; the search also met a lower product of a reaction, at -3.07 eV in r²SCAN+rVV10; its class is unchecked against measurements; its own record has a doubt", "r²SCAN+rVV10": -0.27}], "agreement": {"margin": 0.05, "all methods": {"on_each_member's_sign": {"agree": 3, "disagree": 0}, "on_each_pair's_order": {"agree": 2, "disagree": 1}}, "rev-vdW-DF2 against r²SCAN+rVV10": {"on_each_member's_sign": {"agree": 3, "disagree": 0}, "on_each_pair's_order": {"agree": 2, "disagree": 0, "too_close_to_tell": 1}, "mean_difference": 0.0533, "mean_absolute_difference_as_percent_of_the_mean_size": 14.4, "mean_absolute_difference_in_changes_between_members_as_percent_of_their_mean_size": 16.7}, "vdW-DF2 against r²SCAN+rVV10": {"on_each_member's_sign": {"agree": 2, "disagree": 0}, "on_each_pair's_order": {"agree": 0, "disagree": 1}, "mean_difference": 0.03, "mean_absolute_difference_as_percent_of_the_mean_size": 30.8, "mean_absolute_difference_in_changes_between_members_as_percent_of_their_mean_size": 311.1}}}]}